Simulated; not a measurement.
{"step": "MoHO2F* → MoO2F* + H*", "face": "Mo(110)", "method": "r²SCAN+rVV10 single points in two plane-wave PAW programs, our DFT code and VASP 6.6.1 (at 600 eV, mostly on its GW or hard potentials, with real-space projectors and from a rough start in RPBE), on a saddle and the minima on its two sides, as rev-vdW-DF2 made them from a learned potential's path. They share the slab of 64 atoms, the k-mesh and the smearing. Both values are without spin, so that they can be compared. rev-vdW-DF2 found no moment at the saddle, though r²SCAN may have a lower, magnetic state. The minima needn't be the lowest states of the reactants and products, and a star marks what is adsorbed. This tests the programs, and says nothing of the functional's own error.", "bonded": {"before": "Mo to 4 Mo; H to 2 Mo; O to 3 Mo (×2)", "top": "Mo to 4 Mo; H to 2 Mo; O to 3 Mo (×2)", "after": "Mo to 4 Mo; H to 3 Mo; O to 3 Mo (×2)"}, "top_above_the_minimum_before_it_eV": {"our DFT code": 0.189, "VASP": 0.19, "difference": "0.001 eV, 0.5% of their mean size"}, "top_above_the_minimum_after_it_eV": {"our DFT code": 0.334, "VASP": 0.334, "difference": "0.000 eV, 0.0% of their mean size"}, "run_times": ["r²SCAN+rVV10 single point on a slab in our DFT code, with a search for lower electronic states, 3 runs (69 atoms): 142 to 189 s each on 16 vCPUs (AMD EPYC, Intel Xeon)."]}